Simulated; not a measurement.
{"property": "local vibrational modes of a defect", "host": "zinc-blende GaP", "formula": "GaP", "defect": "O on a site of P paired with an interstitial H", "symbol": "O_P–H_i", "charge": "+2", "space_group_of_the_host": "F-43m", "series": ["Local modes of an interstitial H paired with another defect, in zinc-blende GaP", "Local modes of O_P–H_i in zinc-blende GaP, by charge", "Local modes of O_P–H_i(+2) across hosts"], "method": "Every value is calculated by DFT, and not measured, in the plane-wave PAW program VASP 6.6.1, and is in the meta-GGA r²SCAN unless it's under another method's name. The cell has 64 sites, on the lattice of r²SCAN in our DFT code, with a shifted 2×2×2 k-mesh, a cutoff of 500 eV and the PAW files Ga_d_GW, H_GW, O_GW_new and P_GW. Its charge has a uniform background, and its forces no correction for that. Each run began with a rough one in PBEsol, from neutral atoms, whose mismatch in charge can set off a BRMIX warning there. The form and spin that it starts from were the lowest at this charge in HSE06, in a search of many sites, shapes and spins in our DFT code, on an earlier build, in which this charge is stable for some Fermi levels. That leaves out states whose carrier spreads into the host's bands. Such a search misses a lower form in about 4% of cases. r²SCAN relaxed that start, and moved each light atom (H#2 and O#1) by ±0.02 Å along three axes. The other force constants began as the perfect supercell's in r²SCAN, with guessed springs for new bonds. Those that a local mode needs were then calculated, by further moves along it, until at least 95% of it lay along calculated moves. That analysis is by our own code. To compare methods, r²SCAN, the screened hybrid HSE06 and the GGAs PBEsol and RPBE were each set to relax the defect in a cell of 64 sites with one k-point, and to move it there along the highest of those modes, up to three (only the highest of a degenerate set), allowing for a small change in their shape. All keep that one lattice. Each method's own would change its values. A stretch's anharmonic levels solve Schrödinger's equation on r²SCAN's curve along that mode alone. That leaves out its coupling to bends, rotation and the neighbours' own motion, which matters most for H between two atoms or in a strong hydrogen bond. There is no dispersion term, spin–orbit coupling, temperature or zero-point expansion of the lattice.", "lab_check": "For modes of H, r²SCAN passed a check against 43 measured lines, mostly stretches, in Si, Ge, III–V and II–VI compounds and oxides. Taking the anharmonic fundamental where one is given, it was 3.3% off on average and 12% at worst, and its changes between defects in one host were 15% off, with the right sign in all 61 that were over 3%. Ten of those stretches have only a harmonic value, which was 5% too high on average. With the same anharmonic shifts, HSE06 was about 4% off (mostly too high), PBEsol 6% (mostly too low) and RPBE 3%. For modes of heavier atoms, r²SCAN passed a check against 45 measured lines in semiconductors, with none in an oxide. It found no mode for one. Its harmonic values of the rest were 2.0% off on average and 9% at worst, and its changes between defects in one host were 8% off, with the right sign in 269 of the 270 that were over 3%. HSE06 was about 2% off, and PBEsol and RPBE 3 to 4% too low. Over both H and heavier atoms, 45 isotope shifts were 4.6% off. Most of the measured lines were read in abstracts, reviews and tables, and no mode in a gap of the host's bands was among them.", "known_error": "No larger cell was tried in this host. In silicon, a cell of this size with this k-mesh mostly gave wavenumbers up to 3% lower than one of 216 sites, and another structure for H beside Pt or Ag. Harder PAW files at 950 eV changed 115 defects' modes by 0.5% on average and 7% at most. Moving every atom changed three defects' by at most 0.2%. A mode near a band's edge can count as local in one cell and not in another, and one can be missed if it's weakly localised, above all in a gap, or if it lies mostly on a displaced neighbour. Under 1,000 cm⁻¹ HSE06's values, which come from its forces, are now and then rough. ", "definitions": "A local mode here lies outside the perfect crystal's phonon bands (over 1% above their top, or in a gap and 2.5% clear of them), and has at least 30% of its kinetic energy on the light atoms and their neighbours. The defect's other atoms may have modes of their own, which are given apart, and only where they were calculated and lie over 2% above the bands. The point group is that of the atoms within about 3 Å of the defect, to 0.05 Å. Modes that it makes degenerate are given as one, at their mean, since the cell's shape and its k-points can split them, and can lower the point group too. Wavenumbers are harmonic unless they're called anharmonic, and are for each element's commonest isotope. Whether a mode shows in infrared absorption or Raman scattering isn't calculated. A light atom's force constants and own wavenumbers are with every other atom held, along its three principal axes, and aren't lines of a spectrum. Its quartiles are those of the wavenumbers among which its kinetic energy along that axis is shared once all atoms move. Inside the host's bands these are rough, since they rest mostly on the perfect crystal's force constants, and are no sharp lines. A small v is a vacancy.", "structure_in_r²SCAN": {"shape": "One O lies 0.66 Å from a 4-fold site of P, with 1 H at 0.97 Å and 2 Ga at 2.06 Å. One H lies between the sites, with 1 O at 0.97 Å, 3 Ga at 2.40 to 2.52 Å and 1 P at 2.81 Å. Those two atoms are 0.97 Å apart.", "point_group": "Cs", "atoms_Å": {"O#1": "0.000 0.000 0.000", "H#2": "-0.676 -0.675 -0.184", "Ga#3": "1.427 -1.222 0.837", "Ga#4": "-1.220 1.429 0.837"}, "largest_force_left_eV/Å": 0.009}, "electrons_in_r²SCAN": {"net_spin_μB": 0, "least_gap_within_one_spin_at_the_k_point_eV": 1.61, "energies_of_other_net_spins_above_it_unrelaxed_with_64_sites_and_one_k_point_eV": {"2 μB": 1.57}}, "top_of_the_host's_phonon_bands_in_r²SCAN": "398 cm⁻¹, from the force constants of a perfect cell of 216 sites. Those lack the long-range field of the longest longitudinal optical waves, which may lie higher, or in a gap. Without that field a gap among the optical bands can also close, and a mode in it then isn't listed.", "local_modes": [{"r²SCAN_wavenumber_cm⁻¹": 3579, "degeneracy": 1, "lies": "800% above the host's phonon bands", "motion": "It mainly stretches O#1–H#2.", "shares_of_its_kinetic_energy": {"H#2": 0.94, "O#1": 0.06}, "moves_for_a_longest_of_1": {"O#1": "0.04 0.04 0.01", "H#2": "-0.69 -0.69 -0.20"}, "changes_of_bonds_with_those_moves": {"O#1–H#2": 1.06}, "direction_of_H#2's_move": "11° from a ⟨110⟩ direction", "isotopes_in_r²SCAN": [{"change": "D in place of H at H#2", "wavenumber_cm⁻¹": 2605, "shift_cm⁻¹": -974.2, "ratio_of_H's_to_D's": 1.374}, {"change": "¹⁸O in place of ¹⁶O at O#1", "wavenumber_cm⁻¹": 3568, "shift_cm⁻¹": -11.7}], "anharmonic_in_r²SCAN": {"fundamental_cm⁻¹": 3379, "change_from_the_harmonic_%": -5.6, "first_overtone_cm⁻¹": 6541, "fundamental_with_D_cm⁻¹": 2501, "ratio_of_H's_to_D's": 1.351, "change_in_O#1–H#2_in_Å_and_energy_in_eV": ["-0.254 2.916", "-0.127 0.497", "0.000 0.000", "0.127 0.267", "0.254 0.801", "0.381 1.359", "0.507 1.830"]}, "by_method_with_64_sites_and_one_k_point_cm⁻¹": {"r²SCAN": 3592, "HSE06": 3669, "PBEsol": 3417, "RPBE": 3493}, "methods'_range_as_%_of_their_mean": 7.1}, {"r²SCAN_wavenumber_cm⁻¹": 989, "degeneracy": 1, "lies": "149% above the host's phonon bands", "motion": "H#2 moves across its bond to O#1: a bend, or wag.", "shares_of_its_kinetic_energy": {"H#2": 0.96, "O#1": 0.04}, "moves_for_a_longest_of_1": {"O#1": "-0.04 0.04 0.00", "H#2": "0.71 -0.71 0.00"}, "direction_of_H#2's_move": "0° from a ⟨110⟩ direction", "isotopes_in_r²SCAN": [{"change": "D in place of H at H#2", "wavenumber_cm⁻¹": 716, "shift_cm⁻¹": -272.5, "ratio_of_H's_to_D's": 1.38}, {"change": "¹⁸O in place of ¹⁶O at O#1", "wavenumber_cm⁻¹": 987, "shift_cm⁻¹": -2.1}], "by_method_with_64_sites_and_one_k_point_cm⁻¹": {"r²SCAN": 999, "HSE06": 1024, "PBEsol": 985, "RPBE": 955}, "methods'_range_as_%_of_their_mean": 7.0}, {"r²SCAN_wavenumber_cm⁻¹": 601, "degeneracy": 1, "lies": "51% above the host's phonon bands", "motion": "H#2 moves across its bond to O#1: a bend, or wag.", "shares_of_its_kinetic_energy": {"H#2": 0.85, "O#1": 0.13}, "moves_for_a_longest_of_1": {"O#1": "0.06 0.07 -0.03", "H#2": "-0.08 -0.08 0.99"}, "direction_of_H#2's_move": "7° from a ⟨100⟩ direction", "isotopes_in_r²SCAN": [{"change": "D in place of H at H#2", "wavenumber_cm⁻¹": 458, "shift_cm⁻¹": -142.7, "ratio_of_H's_to_D's": 1.311}, {"change": "¹⁸O in place of ¹⁶O at O#1", "wavenumber_cm⁻¹": 597, "shift_cm⁻¹": -4.2}], "by_method_with_64_sites_and_one_k_point_cm⁻¹": {"r²SCAN": 602, "HSE06": 604, "PBEsol": 601, "RPBE": 617}, "methods'_range_as_%_of_their_mean": 2.7}, {"r²SCAN_wavenumber_cm⁻¹": 295, "degeneracy": 1, "lies": "in the gap between the host's phonon bands, from 255 to 329 cm⁻¹", "shares_of_its_kinetic_energy": {"O#1": 0.61, "Ga#4": 0.09, "Ga#3": 0.08}, "moves_for_a_longest_of_1": {"O#1": "-0.16 -0.17 -0.97", "H#2": "-0.29 -0.29 -0.03", "Ga#3": "0.09 -0.06 0.14", "Ga#4": "-0.06 0.09 0.15"}, "changes_of_bonds_with_those_moves": {"O#1–Ga#3": 0.56, "O#1–Ga#4": 0.58}, "direction_of_O#1's_move": "13° from a ⟨100⟩ direction", "isotopes_in_r²SCAN": [{"change": "¹⁸O in place of ¹⁶O at O#1", "wavenumber_cm⁻¹": 284, "shift_cm⁻¹": -10.5}]}], "light_atoms_in_r²SCAN": [{"atom": "H#2", "neighbours_Å": {"O#1": 0.974}, "principal_axes": [{"axis": "-0.69 -0.69 -0.20", "force_constant_eV/Å²": 44.7, "own_wavenumber_cm⁻¹": 3474, "quartiles_cm⁻¹": [3580, 3580, 3580]}, {"axis": "-0.71 0.71 0.00", "force_constant_eV/Å²": 3.48, "own_wavenumber_cm⁻¹": 969, "quartiles_cm⁻¹": [990, 990, 990]}, {"axis": "-0.14 -0.14 0.98", "force_constant_eV/Å²": 1.15, "own_wavenumber_cm⁻¹": 556, "quartiles_cm⁻¹": [600, 600, 600]}], "harmonic_zero_point_energy_saved_by_D_meV": 88}, {"atom": "O#1", "neighbours_Å": {"H#2": 0.974, "Ga#3": 2.057, "Ga#4": 2.057}, "principal_axes": [{"axis": "-0.69 -0.69 -0.20", "force_constant_eV/Å²": 47.7, "own_wavenumber_cm⁻¹": 900, "quartiles_cm⁻¹": [110, 170, 290]}, {"axis": "-0.71 0.71 0.00", "force_constant_eV/Å²": 8.83, "own_wavenumber_cm⁻¹": 387, "quartiles_cm⁻¹": [330, 350, 380]}, {"axis": "-0.14 -0.14 0.98", "force_constant_eV/Å²": 4.48, "own_wavenumber_cm⁻¹": 276, "quartiles_cm⁻¹": [170, 290, 290]}]}], "bonds_by_method_with_64_sites_and_one_k_point_Å": {"O#1–H#2": {"r²SCAN": 0.973, "HSE06": 0.969, "PBEsol": 0.989, "RPBE": 0.98}}, "host_crystal": {"primitive_cell_Å": ["2.7260 -2.7260 0.0000", "-2.7260 0.0000 -2.7260", "2.7260 2.7260 0.0000"], "supercell_matrices": {"64 sites": [[-2, -4, -2], [-2, 0, 2], [-2, 0, -2]]}}, "run_times": ["r²SCAN relaxation, force constants and local modes, in VASP, in the small cell, on a 2×2×2 k-mesh (65 atoms): 6,354 s on 32 vCPUs (AMD EPYC).", "r²SCAN relaxation and displacements, in VASP, in the small cell (65 atoms): 1,349 s on 16 vCPUs (AMD EPYC).", "HSE06 relaxation and displacements, in VASP, in the small cell (65 atoms): 3,869 s on 32 vCPUs (Intel Xeon).", "PBEsol relaxation and displacements, in VASP, in the small cell (65 atoms): 514 s on 16 vCPUs (AMD EPYC).", "RPBE relaxation and displacements, in VASP, in the small cell (65 atoms): 425 s on 16 vCPUs (Intel Xeon).", "r²SCAN single point at another spin, in VASP, in the small cell (65 atoms): 235 s on 16 vCPUs (AMD EPYC)."]}